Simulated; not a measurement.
{"formula": "CuSiAsS", "space_group": "R3m", "property": "lattice thermal conductivity", "of": {"temperature_K": 300}, "method": {"name": "the phonons' Boltzmann equation with three-phonon, four-phonon and isotope scattering, and wave-like tunnelling between branches, on forces from r²SCAN", "program": "The DFT code, phono3py 4.13 and FourPhonon 1.3, with our own scripts for the force constants", "known_error": "In our test of r²SCAN near 300 K on 44 crystals that are bonded in three dimensions, it lay typically 13% above single crystals' measured values and 50% above polycrystals', and one in ten was off by a factor of 2."}, "notes": ["The crystal is taken as perfectly ordered, and any mixing of its elements on one kind of site, as in a solid solution, would usually lower the conductivity, and greatly if their masses differ widely.", "The conductivity is a mean over directions, for the perfect lattice as it is at 0 K, whether or not that survives to this temperature.", "The force constants were fitted to the forces in 150 randomly displaced supercells, with Born charges found by perturbation theory with r²SCAN.", "The strongest bonds set the cubic forces' share, which says little of a loosely held atom.", "The carriers' medians are weighted by the heat that each mode carries, and that of the free path needn't be the product of the other two. These medians follow whichever modes still carry the heat, so more scattering can raise them.", "Branches are counted from the lowest at each wavevector.", "The phonons' mesh has 3,249 wavevectors, and a listed mode's share of the heat is that of all its equivalent wavevectors together. The modes nearest Γ also stand for the longer waves that the mesh misses, so their shares, and those of the lowest frequencies, depend on the mesh.", "Tunnelling between branches is in the conductivity, and is left out of the shares of the heat and of the medians.", "The grains' walls are taken to scatter every phonon. The values by axis within one grain have the bulk crystal's tunnelling.", "Wavevectors q are in the reciprocal axes of the conventional cell.", "The remaining notes are on the crystal's structure and ground state.", "r²SCAN puts Cu's and Ag's filled d levels too high, so such a compound's gap is typically 0.6 to 1.1 eV too narrow, and can close."], "values": {"conductivity_W_per_m_K": 15, "conductivity_by_axis_W_per_m_K": {"a": 17, "b": 17, "c": 11}, "isotopically_pure_conductivity_W_per_m_K": 15, "conductivity_in_100_nm_grains_W_per_m_K": 6.5, "conductivity_by_axis_within_one_100_nm_grain_W_per_m_K": {"a": 7.9, "b": 7.9, "c": 3.8}, "frequency_below_which_heat_is_carried_in_100_nm_grains_cm-1": {"50%": 80, "90%": 147}, "percent_of_heat_by_the_lowest_three_branches_in_100_nm_grains": 63, "lattice_thermal_diffusivity_mm2_per_s": 7.7, "isochoric_heat_capacity_MJ_per_m3_K": 1.92, "heat_carriers": {"median_free_path_nm": 170, "median_speed_km_per_s": 2.9, "median_lifetime_ps": 45, "percent_of_heat_capacity_that_carries_half_the_heat": 0.62}, "frequency_below_which_heat_is_carried_cm-1": {"50%": 48, "90%": 132}, "percent_of_heat_by_frequency_cm-1": {"0 to 20": 16, "20 to 40": 24, "40 to 60": 20, "60 to 80": 15, "80 to 100": 5, "100 to 120": 6, "120 to 140": 8, "140 to 160": 4, "over 160": 3}, "percent_of_heat_by_branch": {"1": 29, "2": 30, "3": 21, "4": 10, "5": 7, "6": 0, "7 to 12": 2}, "modes_that_carry_the_most_heat": [{"branch": 2, "at": "q = (1/19, 0, 0)", "equivalent_wavevectors": 6, "frequency_cm-1": 17, "speed_km_per_s": 3.2, "lifetime_ps": 550, "percent_of_heat": 6.6}, {"branch": 1, "at": "q = (1/19, 0, 0)", "equivalent_wavevectors": 6, "frequency_cm-1": 15, "speed_km_per_s": 3.0, "lifetime_ps": 590, "percent_of_heat": 5.9}, {"branch": 3, "at": "q = (1/19, 0, 0)", "equivalent_wavevectors": 6, "frequency_cm-1": 32, "speed_km_per_s": 5.9, "lifetime_ps": 110, "percent_of_heat": 4.3}, {"branch": 2, "at": "q = (1/19, 0, 1/3)", "equivalent_wavevectors": 6, "frequency_cm-1": 28, "speed_km_per_s": 3.5, "lifetime_ps": 160, "percent_of_heat": 2.2}, {"branch": 2, "at": "q = (1/19, 1/19, 1/3)", "equivalent_wavevectors": 12, "frequency_cm-1": 37, "speed_km_per_s": 3.2, "lifetime_ps": 120, "percent_of_heat": 2.1}, {"branch": 3, "at": "q = (1/19, 1/19, 1/3)", "equivalent_wavevectors": 12, "frequency_cm-1": 61, "speed_km_per_s": 5.1, "lifetime_ps": 44, "percent_of_heat": 2.0}, {"branch": 1, "at": "q = (0, 1/19, 1/3)", "equivalent_wavevectors": 6, "frequency_cm-1": 21, "speed_km_per_s": 2.5, "lifetime_ps": 280, "percent_of_heat": 2.0}, {"branch": 3, "at": "q = (0, 0, 1/3)", "equivalent_wavevectors": 2, "frequency_cm-1": 37, "speed_km_per_s": 6.0, "lifetime_ps": 110, "percent_of_heat": 1.9}], "heat_capacity_weighted_anharmonic_linewidth_percent_of_frequency": 1.3, "cubic_forces_at_classical_thermal_displacements_percent_of_harmonic": 17, "four_phonon_percent_of_heat_carrying_phonons_scattering": 14, "tunnelling_percent_of_conductivity": 1}, "structure": {"cell": {"a": 3.774, "c": 18.503}, "sites": [["Cu", "3a", 0, 0, 0], ["Si", "3a", 0, 0, 0.4824], ["As", "3a", 0, 0, 0.8708], ["S", "3a", 0, 0, 0.3686]], "relaxed_in": "r²SCAN", "starting_structure": "a guess, made by putting other elements into another crystal's structure, and relaxing or resizing it with learned potentials"}, "ground_state": {"method": "r²SCAN", "program": "dft", "energy_above_hull_meV_per_atom": 0, "magnetic_order": "none"}, "notes_on_the_results": {"notes": ["The conductivity would be 16% higher without four-phonon scattering, and unchanged in the relaxation-time approximation.", "Our own correction for the longest sound waves, which phono3py's mesh samples poorly, gives 14% of the conductivity.", "By the fitted force constants, the lowest optical mode at Γ is 77 cm⁻¹, moving the atoms mostly perpendicular to c, with 41% of its kinetic energy on Cu, 36% on As, 12% on Si and 11% on S; and the lowest mode of the waves that double the cell, at q = (0, 0, 3/2), is 56 cm⁻¹, moving the atoms mostly perpendicular to c, with 45% of its kinetic energy on Cu, 25% on As, 19% on S and 11% on Si.", "A separate calculation of its harmonic spectrum, by frozen waves, found no imaginary mode at its own wavevectors."]}, "run_times": {"this_property": ["Drawing of randomly displaced supercells: 1 s on 4 vCPUs (AMD EPYC).", "r²SCAN single point, 152 runs: from 8 s (16 atoms, 4×4×4 k-mesh) to 56 s (32 atoms, 90 k-points) on 16 vCPUs, summing to 46 min.", "r²SCAN single point, 2 runs (16 atoms, 49 k-points): 25 to 33 s each on 4 vCPUs (AMD EPYC).", "r²SCAN DFPT permittivity and Born charges with their ground state (4 atoms, 500 k-points, further k-points of its own for the field's response): 22 s on 16 vCPUs (AMD EPYC).", "phono3py and FourPhonon, phonon Boltzmann transport with three-phonon scattering and randomly sampled four-phonon processes, after a fit of force constants to given forces (4 atoms, 3,249 three-phonon q-points): 2.6 min on 16 vCPUs (AMD EPYC).", "Together these used 13 vCPU-hours."]}}